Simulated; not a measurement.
{"formula": "Ba5BiAt5", "space_group": "C2/m", "property": "orbital make-up of the electronic states", "method": {"name": "r²SCAN+rVV10, with Löwdin's projections of the states", "program": "our DFT code", "known_error": "In our tests on 61 crystals, our DFT code and VASP agreed within 0.05 eV on a centre and 1 point on a share nine times in ten, but another choice of orbitals often changes a share by 10 to 60% of itself, and typically moves a centre by 0.1 eV, or by 0.3 for an early metal's d and 0.7 for a metal's p."}, "notes": ["Our DFT code projects the states on free atoms' orbitals, made orthogonal by Löwdin's method, and our own script averages over energy, so counts and shares are approximate.", "A shell's centre is the mean energy of the middle 80% of its filled states, over all its element's atoms, and its marks are the means around their 10% and 90% points. Its count includes its share of the bonds, so a formally empty shell has one too.", "Energies are from the Fermi level, and states are counted down to −17 eV. A shell may have gaps between its marks, so its centre is a mean and needn't be a level. Weight in a distant band can pull a mark far out, and the centre too.", "Densities of states are of both spins, and are converged to about 5%, except beside narrow peaks and in dips. Those at the Fermi level are averaged over about 0.1 eV, so beside a steep edge they take in its tail.", "The rest of the states lies in shells that aren't named, such as most elements' outer s, or in no orbital, as between the atoms. Most metals' empty p shells aren't projected on, so their neighbours' counts and shares take in part of that weight.", "The empty d shell of Ba is projected on for the shares, and not for the counts.", "The d shell of Ba is wide enough to take in part of the neighbours' states, so its weight at the Fermi level can be too high.", "These states are calculated without spin–orbit coupling, which would split At 6p, Ba 5p and Bi 6p.", "The remaining notes are on the crystal's structure and ground state.", "Nearly all the compounds of At from which the hull is built are copies of like elements' compounds, so a missing competing phase is likelier than usual.", "Spin–orbit coupling, left out unless a result names it, is strong in At. In our r²SCAN tests it raised four astatides' formation energies by 0.2 eV per At atom, lowered KAtF₄'s by as much, and narrowed the astatides' gaps by up to 0.9 eV."], "structure": {"cell": {"a": 15.684, "b": 7.093, "c": 10.089, "beta": 108.84}, "sites": [["Ba", "2a", 0, 0, 0], ["Ba", "4i", 0.3336, 0, 0.1526], ["Ba", "4i", 0.3421, 0, 0.6806], ["Bi", "2b", 0, 0.5, 0], ["At", "2d", 0, 0.5, 0.5], ["At", "4i", 0.1562, 0, 0.8085], ["At", "4i", 0.1654, 0, 0.3442]], "relaxed_in": "r²SCAN+rVV10", "starting_structure": "a guess, made by putting other elements into another crystal's structure, with its cell estimated from like compounds, by learned potentials and a fit to DFT's volumes"}, "values": {"filled_shells": {"Ba 5p": {"electrons_per_atom": 5.9, "centre_eV": -15.28, "lower_mark_eV": -15.4, "upper_mark_eV": -15.0}, "Bi 6s": {"electrons_per_atom": 1.8, "centre_eV": -10.69, "lower_mark_eV": -11.5, "upper_mark_eV": -10.6}, "Bi 6p": {"electrons_per_atom": 4.9, "centre_eV": -2.21, "lower_mark_eV": -2.8, "upper_mark_eV": -2.0}, "At 6p": {"electrons_per_atom": 5.7, "centre_eV": -4.95, "lower_mark_eV": null, "upper_mark_eV": -4.3}}, "states_at_the_fermi_level_per_eV_per_atom": 0.47, "mean_states_per_eV_per_atom_in_ranges_from_the_fermi_level": {"−1.5 to 0 eV": 0.12, "−0.3 to 0 eV": 0.39, "0 to 0.3 eV": 0.55, "0 to 1.5 eV": 0.89}, "shares_at_the_fermi_level_percent": {"Ba 5d": 84, "At 6p": 4, "Bi 6p": 1, "the rest": 11}, "states_at_the_fermi_level_per_eV_per_atom_of_its_element": {"Ba 5d": 0.87, "Bi 6s": 0.012, "Bi 6p": 0.062, "At 6p": 0.037}}, "ground_state": {"method": "r²SCAN+rVV10", "program": "our DFT code", "energy_above_hull_meV_per_atom": 23, "magnetic_order": "none"}, "notes_on_the_results": {"notes": ["Part of At 6p lies far down, among the s bands, which pull its lower mark down to −5.5 eV, so that isn't given as a value.", "Within 1.5 eV of the Fermi level the density of states, per eV and atom and averaged over about 0.1 eV, is highest (1.28) at +1.45 eV. Unaveraged, it is under 0.002, as in a gap or a very light band, from about −1.74 to −0.69 eV."]}, "run_times": {"this_property": ["Our DFT code, r²SCAN+rVV10 single point with density of states, 2 runs (11 atoms, 144 k-points, 847-point k-mesh for the density of states): 55 s to 2.4 min each on 16 vCPUs.", "Of these, the runs added for the analysis of the shells (methods run: r²SCAN+rVV10) used 38 vCPU-minutes.", "Of these, the runs added for the analysis of the Fermi level (methods run: r²SCAN+rVV10) used 15 vCPU-minutes.", "A calculation may also rest on runs that weren't added for it."]}}